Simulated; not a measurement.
{"material": "F-43m InSb(100) on Fm-3m SrS(100)", "family": "junctions of semiconductors and insulators", "design": {"substrate": "SrS", "film": "InSb", "fit": 1}, "method": "One abrupt interface between two stoichiometric slabs in vacuum, at 0 K, with the film strained to the substrate. Indices are on the axes of each space group's standard setting. Each crystal was relaxed beforehand in r²SCAN+rVV10 in VASP. The learned potential PET-MAD ranked its faces and endings, and with D3 chose the arrangement, and but for magnetic metals and some other magnets set the film's thinning and inner displacements and each slab's far face, which DFT holds as they are. r²SCAN+rVV10 in our DFT code (PAW, 480 eV, dipole correction) relaxed up to 6 Å on each side of the interface, and the same atoms of each slab alone, for up to three pairs of endings. The values are those of the pair with the highest work of separation less the cost of its two cuts, which is the potential's less what the bare slabs gain in DFT. Band edges are those of the unstrained bulk crystals in HSE06, plus any spin–orbit shift from r²SCAN in VASP, lined up by the atoms' potentials in each slab's middle, and followed to the interface along any field there.", "check_against_measurements": {"summary": "The valence offsets were compared with published measurements on 103 pairs, whatever face was measured, and the conduction offsets on 40, many of them derived from measured gaps. They were 0.91 and 0.93 eV off (root mean square). Half of the valence offsets were within 0.38 eV, but 19 missed by over 1 eV, and the worst by 3.9 eV. Sorted afterwards, those with a face that is said to be made neutral by a partly filled plane, or with a warning of a field, did no better than predicting no change, and those with a gap of over 6 eV were about 1.2 eV off. The work and the dipole are unchecked. About a fifth of the library was added after this comparison: most of its magnets, ordered alloys and semimetals, every crystal of over 24 atoms, and those with Pr, Nd or a noble gas.", "properties": {"valence offset": {"bar": "missed, with a mean error in a change of 0.92 eV, against a bar of 0.35 and 1.76 for predicting no change", "least_change_taken_as_resolved": "0.95 eV"}, "conduction offset": {"bar": "missed, with a mean error in a change of 0.70 eV, against a bar of 0.35 and 1.42 for predicting no change", "least_change_taken_as_resolved": "0.95 eV"}}}, "known_limit": "Our DFT code often warns that a k-mesh, which is shifted off Γ, lacks the crystal's symmetry. For 107 bulk crystals with that warning, the HSE06 gaps were within 0.1 eV of VASP's. Its effect on the slabs is untested.", "warnings": ["Nothing tests how far the two crystals would react in time, or whether this interface could be grown. Other faces, endings or oxygen contents can give very different values."], "caution": "Some of these results are doubtful; see the notes after them.", "substrate": {"formula": "SrS", "space_group": "Fm-3m", "lattice_lengths_A": [6.025, 6.025, 6.025], "face": "(100)", "cells_in_the_ending": 1, "outer_planes_before_relaxing": "SrS, SrS at 3.0 Å", "on_the_relaxed_bare_face": "each element's outermost atom lies at a depth of 0.0 Å for S and 0.0 Å for Sr", "hse06_gap_eV": 3.42, "r2scan_rvv10_gap_without_spin_orbit_coupling_eV": 2.86, "spin_orbit_coupling_included": true, "bare_ionisation_energy_eV": 5.1, "bare_electron_affinity_eV": 1.68}, "film": {"formula": "InSb", "space_group": "F-43m", "lattice_lengths_A": [6.528, 6.528, 6.528], "face": "(100)", "cells_in_the_ending": 2, "outer_planes_before_relaxing": "In, Sb₂ at 1.6 Å", "on_the_relaxed_bare_face": "each element's outermost atom lies at a depth of 0.0 Å for In and 0.1 Å for Sb", "note": "The lattice lengths are the unstrained crystal's, and the bare levels the strained film's.", "hse06_gap_eV": 0.09, "r2scan_rvv10_gap_without_spin_orbit_coupling_eV": 0.09, "spin_orbit_coupling_included": true, "bare_ionisation_energy_eV": 4.52, "bare_electron_affinity_eV": 4.44}, "fit": "4 cells of InSb(100) on 5 of SrS(100), with [01-1] along [01-3], in 90.7 Å² and 116 atoms; the film is strained by +3.2% and +3.2% in the plane and −3.7% along its normal", "values": {"valence_offset_eV": 1.94, "conduction_offset_eV": -1.39, "work_of_separation_J_per_m2": 0.42, "shortest_distance_across_A": 2.68, "interface_dipole_eV": 1.37, "alignment": "straddling (type I), with the lower conduction edge in InSb and the higher valence edge in InSb"}, "standard_errors": {}, "definitions": {"valence_offset_eV": "The film's valence edge less the substrate's.", "conduction_offset_eV": "The film's conduction edge less the substrate's.", "work_of_separation_J_per_m2": "The energy to part the interface into two relaxed slabs, with the film still strained.", "shortest_distance_across_A": "The shortest distance between an atom of the substrate and one of the film.", "interface_dipole_eV": "How far joining raises the film's levels against the substrate's, from where a common vacuum level puts them."}, "search": ["the learned potential PET-MAD, with D3's dispersion, relaxed 32 placings of 2 pairs of endings, and has a work of separation of 0.41 J/m² for this one", "SrS ends, before relaxing and in one cell of its face, in SrS, SrS at 3.0 Å", "InSb(100) is made neutral by a partly filled outer plane, and ends, before relaxing and in 2 cells of its face, in In, Sb₂ at 1.6 Å"], "other_endings": ["in the same DFT with InSb ending in Sb, In₂ at 1.6 Å, which ranks 0.38 J/m² behind: valence offset +1.14 eV, conduction offset −2.19 eV, dipole +1.24 eV and work of separation 0.28 J/m², with a bare ionisation energy of 5.19 eV for InSb and Sb–S nearest across (its joined cell's furthest atom, of Sb, moved 1.36 Å; less sure, for a rearranged joined cell)"], "bonding": "shortest distance across 2.68 Å (In–S, the film's atom first); contacts within 1.17 times their covalent radii and 0.7 Å of both atoms' shortest: In–S 2.2 per nm² at 2.68 Å, Sb–Sr 4.4 per nm² at 3.41–3.85 Å", "structure": {"cell_A": [[4.26, 8.521, 0.0], [-8.521, 4.26, 0.0], [0.0, 0.0, 50.4]], "symbols": "Sr S Sr S Sr S Sr S Sr S Sr S Sr S Sr S Sr S Sr S Sr S Sr S Sr S Sr S Sr S Sr S Sr S Sr S Sr S Sr S Sr S Sr S Sr S Sr S Sr S Sr S Sr S Sr S Sr S Sr S In Sb Sb In In Sb Sb In In Sb Sb In In Sb Sb In In Sb Sb In In Sb Sb In In Sb Sb In In Sb Sb In In Sb Sb In In Sb Sb In In Sb Sb In In Sb Sb In In Sb Sb In In Sb Sb In", "substrate_atoms": 60, "positions_from_the_learned_potential_A": [[-2.13, 6.39, 6.6], [-4.26, 8.52, 6.55], [-4.26, 4.26, 9.54], [-2.13, 6.39, 9.56], [-2.13, 6.39, 12.56], [-4.26, 4.26, 12.56], [-4.26, 4.26, 15.58], [-2.13, 6.39, 15.58], [-2.15, 6.4, 18.56], [-4.29, 4.28, 18.66], [-4.12, 4.33, 21.76], [-2.14, 6.5, 21.47], [-2.13, 10.65, 6.6], [-8.52, 4.26, 6.55], [-4.26, 8.52, 9.54], [-2.13, 10.65, 9.56], [-2.13, 10.65, 12.56], [-4.26, 8.52, 12.56], [-4.26, 8.52, 15.58], [-2.13, 10.65, 15.58], [-2.1, 10.65, 18.63], [-4.26, 8.52, 18.63], [-4.26, 8.51, 21.68], [-1.93, 10.61, 21.68], [-6.39, 6.39, 6.6], [0.0, 4.26, 6.55], [-8.52, 4.26, 9.54], [-6.39, 6.39, 9.56], [-6.39, 6.39, 12.56], [0.0, 0.0, 12.56], [0.0, 0.0, 15.58], [-6.39, 6.39, 15.58], [-6.42, 6.39, 18.63], [-4.23, 12.75, 18.66], [4.13, 8.44, 21.77], [-6.58, 6.42, 21.69], [2.13, 6.39, 6.6], [0.0, 8.52, 6.55], [0.0, 4.26, 9.54], [2.13, 6.39, 9.56], [2.13, 6.39, 12.56], [-0.0, 4.26, 12.56], [-0.0, 4.26, 15.58], [2.13, 6.39, 15.58], [2.16, 6.37, 18.56], [-0.01, 4.26, 18.52], [-0.14, 4.34, 21.45], [2.15, 6.27, 21.48], [-2.13, 2.13, 6.6], [-4.26, 4.26, 6.55], [0.0, 8.52, 9.54], [-2.13, 2.13, 9.56], [-2.13, 2.13, 12.56], [-0.0, 8.52, 12.56], [-0.0, 8.52, 15.58], [-2.13, 2.13, 15.58], [-2.13, 2.13, 18.57], [0.01, 8.51, 18.52], [0.15, 8.43, 21.46], [-2.13, 2.13, 21.47], [-4.23, 8.58, 43.76], [-0.89, 4.6, 43.84], [-5.44, 6.17, 43.85], [-3.17, 5.37, 42.2], [1.09, 3.24, 42.2], [0.02, 1.12, 40.6], [2.17, 5.36, 40.6], [-4.23, 8.56, 39.05], [0.03, 6.43, 39.05], [-1.04, 4.3, 37.47], [-5.3, 6.43, 37.47], [-3.17, 5.37, 35.9], [1.09, 3.24, 35.9], [0.03, 1.11, 34.33], [2.16, 5.37, 34.33], [-2.1, 2.17, 32.76], [0.03, 6.43, 32.76], [-1.04, 4.3, 31.19], [-5.3, 6.43, 31.19], [-3.17, 5.37, 29.62], [1.09, 3.24, 29.62], [-0.01, 1.14, 28.06], [2.1, 5.38, 28.07], [-2.11, 2.16, 26.39], [-6.36, 4.31, 26.58], [-0.96, 4.23, 24.73], [-4.63, 6.14, 25.05], [-7.05, 7.1, 24.25], [-2.1, 2.19, 43.76], [-3.02, 10.99, 43.84], [0.95, 8.3, 43.85], [3.22, 7.5, 42.2], [-1.04, 9.63, 42.2], [-2.11, 7.51, 40.6], [-4.22, 3.23, 40.6], [-2.1, 2.17, 39.05], [-6.36, 4.3, 39.05], [-3.17, 10.69, 37.47], [1.09, 8.56, 37.47], [3.22, 7.5, 35.9], [-1.04, 9.63, 35.9], [-2.1, 7.5, 34.33], [-4.23, 3.24, 34.33], [-4.23, 8.56, 32.76], [-6.36, 4.3, 32.76], [-3.17, 10.69, 31.19], [1.09, 8.56, 31.19], [3.22, 7.5, 29.62], [-1.04, 9.63, 29.62], [-2.04, 7.48, 28.06], [-4.19, 3.21, 28.06], [-4.23, 8.56, 26.63], [0.03, 6.42, 26.36], [-3.82, 11.0, 25.07], [1.01, 8.61, 24.73], [-1.43, 9.98, 24.25]], "relaxed_positions_A": [[-2.13, 6.39, 6.6], [-4.26, 8.52, 6.55], [-4.26, 4.26, 9.54], [-2.13, 6.39, 9.56], [-2.13, 6.39, 12.56], [-4.26, 4.26, 12.56], [-4.26, 4.26, 15.58], [-2.13, 6.39, 15.58], [-2.15, 6.41, 18.55], [-4.28, 4.28, 18.66], [-4.12, 4.33, 21.72], [-2.14, 6.51, 21.48], [-2.13, 10.65, 6.6], [-8.52, 4.26, 6.55], [-4.26, 8.52, 9.54], [-2.13, 10.65, 9.56], [-2.13, 10.65, 12.56], [-4.26, 8.52, 12.56], [-4.26, 8.52, 15.58], [-2.13, 10.65, 15.58], [-2.1, 10.65, 18.6], [-4.26, 8.52, 18.63], [-4.26, 8.52, 21.65], [-1.93, 10.61, 21.69], [-6.39, 6.39, 6.6], [0.0, 4.26, 6.55], [-8.52, 4.26, 9.54], [-6.39, 6.39, 9.56], [-6.39, 6.39, 12.56], [0.0, 0.0, 12.56], [0.0, 0.0, 15.58], [-6.39, 6.39, 15.58], [-6.42, 6.39, 18.6], [-4.23, 12.76, 18.66], [4.13, 8.45, 21.74], [-6.58, 6.42, 21.69], [2.13, 6.39, 6.6], [0.0, 8.52, 6.55], [0.0, 4.26, 9.54], [2.13, 6.39, 9.56], [2.13, 6.39, 12.56], [0.0, 4.26, 12.56], [0.0, 4.26, 15.58], [2.13, 6.39, 15.58], [2.16, 6.37, 18.55], [-0.01, 4.26, 18.52], [-0.14, 4.34, 21.44], [2.15, 6.26, 21.49], [-2.13, 2.13, 6.6], [-4.26, 4.26, 6.55], [0.0, 8.52, 9.54], [-2.13, 2.13, 9.56], [-2.13, 2.13, 12.56], [0.0, 8.52, 12.56], [0.0, 8.52, 15.58], [-2.13, 2.13, 15.58], [-2.13, 2.13, 18.57], [0.01, 8.51, 18.52], [0.14, 8.43, 21.44], [-2.13, 2.13, 21.48], [-4.23, 8.58, 43.82], [-0.89, 4.6, 43.91], [-5.44, 6.16, 43.91], [-3.17, 5.37, 42.26], [1.09, 3.24, 42.26], [0.02, 1.11, 40.67], [2.17, 5.36, 40.67], [-4.23, 8.56, 39.11], [0.03, 6.43, 39.11], [-1.04, 4.3, 37.54], [-5.3, 6.43, 37.54], [-3.17, 5.37, 35.97], [1.09, 3.24, 35.97], [0.03, 1.11, 34.39], [2.16, 5.37, 34.39], [-2.1, 2.17, 32.82], [0.03, 6.43, 32.82], [-1.04, 4.3, 31.25], [-5.3, 6.43, 31.25], [-3.17, 5.37, 29.68], [1.09, 3.24, 29.68], [-0.01, 1.13, 28.1], [2.09, 5.38, 28.11], [-2.11, 2.16, 26.41], [-6.36, 4.3, 26.61], [-1.0, 4.25, 24.74], [-4.67, 6.15, 25.07], [-7.07, 7.15, 24.23], [-2.1, 2.19, 43.82], [-3.02, 10.99, 43.91], [0.95, 8.29, 43.91], [3.22, 7.5, 42.26], [-1.04, 9.63, 42.26], [-2.11, 7.5, 40.67], [-4.22, 3.23, 40.67], [-2.1, 2.17, 39.11], [-6.36, 4.3, 39.11], [-3.17, 10.69, 37.54], [1.09, 8.56, 37.54], [3.22, 7.5, 35.97], [-1.04, 9.63, 35.97], [-2.1, 7.5, 34.39], [-4.23, 3.24, 34.39], [-4.23, 8.56, 32.82], [-6.36, 4.3, 32.82], [-3.17, 10.69, 31.25], [1.09, 8.56, 31.25], [3.22, 7.5, 29.68], [-1.04, 9.63, 29.68], [-2.04, 7.48, 28.11], [-4.19, 3.21, 28.1], [-4.24, 8.56, 26.66], [0.02, 6.43, 26.38], [-3.8, 10.98, 25.08], [1.05, 8.59, 24.73], [-1.42, 9.94, 24.23]], "largest_force_eV_per_A": 0.052}, "notes_on_the_results": {"warnings": ["InSb's bare levels, and so the dipole, are those of its partly filled plane, and may be far from a real surface's. So may the line-up, where the crystals hardly bond.", "r²SCAN inverts InSb's bands, at least with spin–orbit coupling, so its shifts are those of its p and s levels at Γ, which were told apart once beforehand. Its edges are less sure for that.", "Alone, the slab of InSb has rearranged, moving an atom of In by 1.4 Å. Its bare levels are that slab's, and the work is measured against it."]}, "run_times": ["structure search with the learned potential PET-MAD and D3 (116 atoms): 167 s on 16 vCPUs (AMD EPYC).", "r²SCAN+rVV10 potentials and edges of a bulk crystal in our DFT code, 2 runs (2 atoms): 4 to 5 s each on 16 vCPUs (AMD EPYC).", "HSE06 band edges of a bulk crystal in our DFT code, 2 runs (2 atoms): 4 to 6 s each on 16 vCPUs (AMD EPYC).", "r²SCAN+rVV10 relaxation of a slab in our DFT code, 5 runs (56 to 116 atoms): 19 to 936 s each on 16 vCPUs (AMD EPYC, Intel Xeon).", "r²SCAN+rVV10 single point of a slab in our DFT code, 5 runs (56 to 116 atoms): 18 to 164 s each on 16 vCPUs (AMD EPYC, Intel Xeon)."]}